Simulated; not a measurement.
{"material": "R-3m BaGeF₆(01-12) on Pnma P₂O₅(100)", "family": "junctions of semiconductors and insulators", "design": {"substrate": "P2O5", "film": "BaGeF6", "fit": 1}, "method": "One abrupt interface between two stoichiometric slabs in vacuum, at 0 K, with the film strained to the substrate. Indices are on the axes of each space group's standard setting. Each crystal was relaxed beforehand in r²SCAN+rVV10 in VASP. The learned potential PET-MAD ranked its faces and endings, and with D3 chose the arrangement, and but for magnetic metals and some other magnets set the film's thinning and inner displacements and each slab's far face, which DFT holds as they are. r²SCAN+rVV10 in our DFT code (PAW, 480 eV, dipole correction) relaxed up to 6 Å on each side of the interface, and the same atoms of each slab alone, for up to three pairs of endings. The values are those of the pair with the highest work of separation less the cost of its two cuts, which is the potential's less what the bare slabs gain in DFT. Band edges are those of the unstrained bulk crystals in HSE06, plus any spin–orbit shift from r²SCAN in VASP, lined up by the atoms' potentials in each slab's middle, and followed to the interface along any field there.", "check_against_measurements": {"summary": "The valence offsets were compared with published measurements on 103 pairs, whatever face was measured, and the conduction offsets on 40, many of them derived from measured gaps. They were 0.91 and 0.93 eV off (root mean square). Half of the valence offsets were within 0.38 eV, but 19 missed by over 1 eV, and the worst by 3.9 eV. Sorted afterwards, those with a face that is said to be made neutral by a partly filled plane, or with a warning of a field, did no better than predicting no change, and those with a gap of over 6 eV were about 1.2 eV off. The work and the dipole are unchecked. About a fifth of the library was added after this comparison: most of its magnets, ordered alloys and semimetals, every crystal of over 24 atoms, and those with Pr, Nd or a noble gas.", "properties": {"valence offset": {"bar": "missed, with a mean error in a change of 0.92 eV, against a bar of 0.35 and 1.76 for predicting no change", "least_change_taken_as_resolved": "0.95 eV"}, "conduction offset": {"bar": "missed, with a mean error in a change of 0.70 eV, against a bar of 0.35 and 1.42 for predicting no change", "least_change_taken_as_resolved": "0.95 eV"}}}, "warnings": ["Only those faces of P₂O₅ that have small cells were tried, so it may have one of lower energy.", "Nothing tests how far the two crystals would react in time, or whether this interface could be grown. Other faces, endings or oxygen contents can give very different values."], "caution": "Some of these results are doubtful; see the notes after them.", "substrate": {"formula": "P2O5", "space_group": "Pnma", "lattice_lengths_A": [9.046, 4.888, 7.095], "face": "(100)", "cells_in_the_ending": 1, "outer_planes_before_relaxing": "O, P at 1.4 Å, O₃ at 1.7 Å, PO at 2.6 Å", "on_the_relaxed_bare_face": "each element's outermost atom lies at a depth of 0.0 Å for O and 1.3 Å for P", "hse06_gap_eV": 7.61, "r2scan_rvv10_gap_without_spin_orbit_coupling_eV": 6.35, "spin_orbit_coupling_included": false, "bare_ionisation_energy_eV": 10.9, "bare_electron_affinity_eV": 3.3}, "film": {"formula": "BaGeF6", "space_group": "R-3m", "lattice_lengths_A": [7.271, 7.271, 7.058], "face": "(01-12)", "cells_in_the_ending": 1, "outer_planes_before_relaxing": "F, F₂ at 1.1 Å, BaGe at 1.6 Å, F₂ at 2.2 Å (the cut goes through a plane of F₂, and leaves it partly filled, with F)", "on_the_relaxed_bare_face": "each element's outermost atom lies at a depth of 0.0 Å for F, 1.5 Å for Ge and 1.8 Å for Ba", "note": "The lattice lengths are the unstrained crystal's, and the bare levels the strained film's.", "hse06_gap_eV": 8.56, "r2scan_rvv10_gap_without_spin_orbit_coupling_eV": 7.0, "spin_orbit_coupling_included": true, "bare_ionisation_energy_eV": 10.58, "bare_electron_affinity_eV": 2.03}, "fit": "1 cell of BaGeF₆(01-12) on 1 of P₂O₅(100), with [01-1-1] along [010], in 34.7 Å² and 104 atoms; the film is strained by +1.6% and −2.4% in the plane and +0.2% along its normal", "values": {"valence_offset_eV": 0.22, "conduction_offset_eV": 1.17, "work_of_separation_J_per_m2": 0.43, "shortest_distance_across_A": 2.6, "interface_dipole_eV": -0.1, "alignment": "staggered (type II), with the lower conduction edge in P₂O₅ and the higher valence edge in BaGeF₆"}, "standard_errors": {}, "definitions": {"valence_offset_eV": "The film's valence edge less the substrate's.", "conduction_offset_eV": "The film's conduction edge less the substrate's.", "work_of_separation_J_per_m2": "The energy to part the interface into two relaxed slabs, with the film still strained.", "shortest_distance_across_A": "The shortest distance between an atom of the substrate and one of the film.", "interface_dipole_eV": "How far joining raises the film's levels against the substrate's, from where a common vacuum level puts them."}, "search": ["the learned potential PET-MAD, with D3's dispersion, relaxed 32 placings, and has a work of separation of 0.45 J/m² for this one", "P₂O₅ ends, before relaxing and in one cell of its face, in O, P at 1.4 Å, O₃ at 1.7 Å, PO at 2.6 Å", "BaGeF₆ ends, before relaxing and in one cell of its face, in F, F₂ at 1.1 Å, BaGe at 1.6 Å, F₂ at 2.2 Å (the cut goes through a plane of F₂, and leaves it partly filled, with F)"], "other_endings": [], "bonding": "shortest distance across 2.60 Å (F–O, the film's atom first); contacts within 1.17 times their covalent radii and 0.7 Å of both atoms' shortest: Ba–O 2.9 per nm² at 2.76 Å", "structure": {"cell_A": [[4.888, 0.0, 0.0], [0.0, 7.095, 0.0], [0.0, 0.0, 51.84]], "symbols": "O P O O O O P P O O O O P O O P O O O O P P O O O O P O O P O O O O P P O O O O P O O P O O O O P P O O O O P O F F F Ba Ge F F F F F F Ba Ge F F F F F F Ba Ge F F F F F F Ba Ge F F F F F F Ba Ge F F F F F F Ba Ge F F F", "substrate_atoms": 56, "positions_from_the_learned_potential_A": [[3.65, 6.56, 6.72], [3.67, 5.93, 8.01], [0.01, 4.97, 8.3], [2.45, 4.96, 8.31], [3.67, 2.23, 8.42], [3.67, 6.87, 9.3], [1.22, 4.91, 9.3], [3.66, 1.34, 9.56], [1.22, 3.37, 9.65], [1.22, 5.88, 10.38], [0.01, 1.43, 10.55], [2.43, 1.43, 10.55], [1.22, 2.37, 10.87], [3.67, 4.16, 11.22], [1.22, 2.89, 12.22], [3.67, 4.65, 12.58], [4.88, 5.58, 12.93], [2.45, 5.58, 12.93], [3.67, 1.13, 13.01], [3.67, 3.62, 13.76], [1.22, 5.63, 13.91], [3.67, 2.08, 14.1], [1.22, 0.07, 14.25], [1.22, 4.67, 14.99], [0.01, 2.03, 15.08], [2.44, 2.03, 15.08], [1.22, 1.11, 15.42], [3.67, 6.48, 15.74], [1.22, 0.62, 16.79], [3.67, 5.99, 17.11], [4.88, 5.06, 17.45], [2.45, 5.06, 17.45], [3.67, 2.42, 17.54], [3.67, 7.03, 18.29], [1.22, 5.02, 18.44], [3.67, 1.47, 18.62], [1.22, 3.48, 18.77], [1.22, 5.97, 19.52], [0.01, 1.51, 19.6], [2.44, 1.51, 19.6], [1.22, 2.44, 19.94], [3.66, 4.18, 20.31], [1.22, 2.94, 21.32], [3.67, 4.72, 21.66], [0.0, 5.67, 21.96], [2.47, 5.68, 21.98], [3.63, 1.23, 22.15], [3.69, 3.73, 22.89], [1.23, 5.78, 22.95], [3.63, 2.2, 23.22], [1.21, 0.25, 23.19], [1.23, 4.92, 24.11], [4.81, 2.06, 24.28], [2.38, 2.18, 24.2], [1.2, 1.18, 24.48], [1.27, 0.44, 25.73], [0.57, 6.61, 45.12], [2.5, 5.28, 44.07], [2.46, 0.91, 44.1], [3.9, 3.09, 43.35], [1.4, 6.64, 43.6], [0.2, 0.77, 42.9], [0.24, 5.38, 42.87], [1.41, 3.06, 42.02], [2.15, 6.67, 41.94], [3.3, 1.87, 40.93], [3.26, 4.34, 40.95], [4.57, 6.64, 40.44], [2.11, 3.09, 40.34], [0.93, 4.31, 39.8], [0.96, 1.84, 39.78], [2.08, 6.63, 38.92], [2.84, 3.11, 38.71], [4.0, 5.43, 37.85], [3.98, 0.77, 37.87], [0.36, 3.1, 37.27], [2.81, 6.64, 37.27], [1.62, 0.76, 36.69], [1.63, 5.42, 36.68], [2.77, 3.08, 35.84], [3.54, 6.65, 35.62], [4.69, 1.88, 34.77], [4.67, 4.32, 34.78], [1.05, 6.64, 34.19], [3.5, 3.09, 34.19], [2.31, 4.31, 33.61], [2.32, 1.87, 33.6], [3.46, 6.63, 32.75], [4.23, 3.11, 32.54], [0.51, 5.44, 31.67], [0.43, 0.82, 31.7], [1.75, 3.1, 31.02], [4.19, 6.65, 31.11], [2.97, 0.75, 30.54], [3.09, 5.37, 30.51], [4.16, 3.02, 29.55], [0.02, 6.72, 29.45], [1.26, 1.9, 28.57], [1.15, 4.38, 28.66], [2.41, 6.65, 28.04], [0.04, 3.11, 27.9], [3.8, 4.43, 27.42], [3.89, 1.77, 27.31], [0.93, 3.24, 26.4]], "relaxed_positions_A": [[3.65, 6.56, 6.72], [3.67, 5.93, 8.01], [0.01, 4.97, 8.3], [2.45, 4.96, 8.31], [3.67, 2.23, 8.42], [3.67, 6.87, 9.3], [1.22, 4.91, 9.3], [3.66, 1.34, 9.56], [1.22, 3.37, 9.65], [1.22, 5.88, 10.38], [0.01, 1.43, 10.55], [2.43, 1.43, 10.55], [1.22, 2.37, 10.87], [3.67, 4.16, 11.22], [1.22, 2.89, 12.22], [3.67, 4.65, 12.58], [4.88, 5.58, 12.93], [2.45, 5.58, 12.93], [3.67, 1.13, 13.01], [3.67, 3.62, 13.76], [1.22, 5.63, 13.91], [3.67, 2.08, 14.1], [1.22, 0.07, 14.25], [1.22, 4.67, 14.99], [0.01, 2.03, 15.08], [2.44, 2.03, 15.08], [1.22, 1.11, 15.42], [3.67, 6.48, 15.74], [1.22, 0.62, 16.79], [3.67, 5.99, 17.11], [4.88, 5.06, 17.45], [2.45, 5.06, 17.45], [3.67, 2.42, 17.54], [3.67, 7.03, 18.29], [1.22, 5.02, 18.44], [3.67, 1.47, 18.62], [1.22, 3.48, 18.77], [1.22, 5.97, 19.52], [0.01, 1.51, 19.6], [2.44, 1.51, 19.6], [1.22, 2.45, 19.95], [3.66, 4.17, 20.31], [1.22, 2.94, 21.32], [3.67, 4.71, 21.66], [-0.01, 5.66, 21.96], [2.46, 5.67, 21.98], [3.63, 1.23, 22.14], [3.69, 3.72, 22.89], [1.22, 5.77, 22.95], [3.62, 2.18, 23.23], [1.2, 0.24, 23.19], [1.22, 4.89, 24.1], [4.8, 2.04, 24.27], [2.37, 2.16, 24.19], [1.19, 1.17, 24.49], [1.28, 0.4, 25.72], [0.58, 6.61, 45.07], [2.51, 5.28, 44.02], [2.47, 0.92, 44.05], [3.91, 3.09, 43.3], [1.41, 6.64, 43.55], [0.22, 0.78, 42.86], [0.25, 5.38, 42.83], [1.43, 3.06, 41.97], [2.16, 6.67, 41.89], [3.32, 1.87, 40.88], [3.27, 4.34, 40.9], [4.58, 6.64, 40.39], [2.13, 3.09, 40.3], [0.94, 4.32, 39.75], [0.97, 1.84, 39.73], [2.09, 6.63, 38.88], [2.86, 3.11, 38.66], [4.02, 5.43, 37.81], [4.0, 0.78, 37.82], [0.38, 3.1, 37.23], [2.82, 6.64, 37.23], [1.63, 0.77, 36.65], [1.64, 5.42, 36.64], [2.78, 3.08, 35.79], [3.55, 6.65, 35.58], [4.71, 1.88, 34.72], [4.69, 4.32, 34.74], [1.07, 6.64, 34.14], [3.51, 3.1, 34.14], [2.32, 4.31, 33.56], [2.34, 1.87, 33.55], [3.47, 6.63, 32.71], [4.24, 3.11, 32.49], [0.51, 5.42, 31.62], [0.47, 0.8, 31.64], [1.75, 3.09, 31.02], [4.2, 6.64, 31.07], [3.01, 0.77, 30.5], [3.06, 5.39, 30.49], [4.14, 3.06, 29.5], [0.02, 6.67, 29.4], [1.22, 1.87, 28.57], [1.2, 4.35, 28.61], [2.42, 6.64, 28.08], [0.05, 3.1, 27.87], [3.87, 4.45, 27.34], [3.88, 1.78, 27.28], [0.98, 3.15, 26.37]], "largest_force_eV_per_A": 0.069}, "notes_on_the_results": {"warnings": ["BaGeF₆'s bare levels, and so the dipole, are those of its partly filled plane, and may be far from a real surface's. So may the line-up, where the crystals hardly bond."]}, "run_times": ["structure search with the learned potential PET-MAD and D3 (104 atoms): 405 s on 16 vCPUs (AMD EPYC).", "r²SCAN+rVV10 potentials and edges of a bulk crystal in our DFT code, 2 runs (8 to 28 atoms): 5 to 7 s each on 16 vCPUs (AMD EPYC).", "HSE06 band edges of a bulk crystal in our DFT code (28 atoms): 6 s on 60 vCPUs (AMD EPYC).", "HSE06 band edges of a bulk crystal in our DFT code (8 atoms): 10 s on 16 vCPUs (Intel Xeon).", "r²SCAN+rVV10 relaxation of a slab in our DFT code, 3 runs (48 to 104 atoms): 55 to 198 s each on 16 vCPUs (Intel Xeon).", "r²SCAN+rVV10 single point of a slab in our DFT code, 3 runs (48 to 104 atoms): 28 to 70 s each on 16 vCPUs (Intel Xeon)."]}